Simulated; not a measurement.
{"reaction": "Ru(EtCp)(dmpd) + Al(CH3)3 → Ru(dmpd)(CH3) + Al(EtCp)(CH3)2", "what": "Exchange of ligands in the gas: EtCp on Ru changes places with CH3 on the Al of Al(CH3)3.", "abbreviations": {"dmpd": "2,4-dimethylpentadienyl, C7H11", "EtCp": "ethylcyclopentadienyl, C7H9"}, "about": "One reaction of two uncharged molecules in the gas. The first is a precursor for atomic layer or chemical vapour deposition, a fragment of one or the product of its earlier exchanges, and the other a co-reactant, etchant, by-product or radical that it may meet. Such reactions run where doses overlap, and are only analogues of those on a surface. The reaction was listed by rule, so the same pair may react faster in another way, and its molecules may never have been made. Each is taken as a monomer, though some, such as BH3 and many of Al's, dimerise. Formulas show which atoms are joined, and no multiple bonds.", "method": {"program": "PySCF 2.15.1, in Gaussian basis sets with density fitting. Elements beyond Kr have scalar-relativistic core potentials, and lighter ones no relativity.", "search": "The learned potential OrbMol-v2 searched each molecule's shapes, conformers and spins. It sought the path from random guesses with the bonds half made, and by drawing the free molecules together, and followed each saddle down on both sides. Isomers of one complex are taken to interconvert freely.", "structures": "The lowest few forms of each molecule and the lowest path's saddles were relaxed in ωB97X-D3(BJ), in def2-TZVP with def2-SVP on C and H. So were that path's intermediates, and the reactants' complex and the deepest one where the potential binds them by over 34 kJ/mol, in one whole spin. That functional also gave the harmonic vibrations (by finite differences), the dipoles, the Mayer bond orders and the Hirshfeld charges, whose free atoms are spherical, spin-restricted Hartree–Fock ones.", "energies": "Single points on those structures in def2-TZVPD, with no counterpoise correction. ωB97M-V is the main method, and each molecule has the spin that is lowest in it. Open shells are unrestricted, and so is a singlet saddle, pair's complex or molecule with a partly filled d shell, where ωB97X-D3(BJ) finds that lower. Those states were tested for stability only in that functional, from which the others start. The d⁰ molecules of Cr, Ru and Os were tested too, unless a doubt says otherwise, but are taken as open shells only where all four functionals prefer that by 8 kJ/mol or more, since exact exchange favours it. Other singlet molecules are restricted and untested. r²SCAN has no exact exchange, and usually puts barriers too low. Spin–orbit coupling is left out, but for the levels of free O, OH and halogen atoms, which are from separate first-order PBE0 runs in our DFT code.", "thermal_terms": "Ideal gases at 1 bar, of rigid rotors with unscaled harmonic vibrations, each in one conformer. The entropy of modes under about 100 cm⁻¹ is damped by Grimme's formula. All the methods share these terms.", "rates": "Transition-state theory from the free reactants over each saddle, with Eckart's tunnelling. That is in series with their meeting, as hard spheres 5 Å across, and with the products' parting, by detailed balance with such a meeting (or for a single product, with its falling apart at kT/h). They're forward rates, in the limit of high pressure, with any complex in a steady state. An error of 10 kJ/mol changes one eightfold at 300 °C. The shared entropies' error can be tenfold too, and isn't in the spread."}, "known_errors": ["Against measurements on small molecules, ωB97M-V missed three of our five marks. Its reaction enthalpies are off by 7 kJ/mol on average (8%) in 27 cases with no transition metal, which passed, and by 20 (24%) in 14 with one, which missed. Its 16 rates of abstraction are off threefold on average, which passed. Its 12 other rates are off twentyfold, and their changes between like cases by 106%, which missed. The worst are its only two of transition metals: Ti(NMe2)4 with NH3 is ten million times too slow, for no known reason, and Fe(CO)4 with H2, which changes spin, 20,000 times too fast. Its 20 activation energies are off by 7 kJ/mol (42%), which missed. In that order CCSD(T), which lacks that Ti case, is off by 6%, 16%, elevenfold, eightfold and 21%. Four more cases have no calculated rate. Nearly all the rates are of silanes and germanes, and none is of Mo, W, Ru, Rh or Ir, nor of an exchange between centres, a silylation, an addition to an oxo or a transfer of O.", "In 47 random cases with a rate, most of them small, a separate search from other random starts gave one over ten times higher in 1 (2%), by 300,000 times, and over ten times lower in 2.", "DFT refines only the potential's lowest saddle for a stage, unless that fails. "], "molecules": {"Ru(EtCp)(dmpd)": {"spin": "singlet", "reacting_bonds": ["Ru–C 2.18 Å, order 0.47; summed over that group's 5 donor atoms, 2.23"], "charges_e": ["Ru +0.34"], "dipole_D": 1.03, "symmetry_number": 1}, "Al(CH3)3": {"spin": "singlet", "reacting_bonds": ["Al–C 1.96 Å, order 1.05"], "dipole_D": 0.01, "symmetry_number": 6}, "Ru(dmpd)(CH3)": {"spin": "singlet", "reacting_bonds": ["Ru–C 2.05 Å, order 0.91"], "charges_e": ["Ru +0.41"], "dipole_D": 2.42, "symmetry_number": 1}, "Al(EtCp)(CH3)2": {"spin": "singlet", "reacting_bonds": ["Al–C 2.25 Å, order 0.43; summed over that group's 5 donor atoms, 1.87"], "charges_e": ["Al +0.48"], "dipole_D": 1.22, "symmetry_number": 1}}, "reaction_enthalpy_at_298_K_kJ_mol": {"ωB97M-V": 246.9, "PW6B95-D3(BJ)": 232.4, "PBE0-D3(BJ)": 233.3, "r²SCAN-D4": 224.7, "range": "22.2 kJ/mol, 9% of their mean size", "signs": "agree"}, "of_which_zero_point_kJ_mol": -3.3, "reaction_entropy_at_298_K_J_mol_K": 27.7, "ωB97M-V_reaction_free_energy_at_1_bar_kJ_mol": {"100 °C": 236.4, "200 °C": 233.3, "300 °C": 230.1, "400 °C": 226.9}, "paths": [{"whole_spin": "singlet", "tries": 92, "path": "The lowest found. A lower one may exist.", "stages": [{"saddle_between": "the reactants' complex and an intermediate with both the old and the new bonds, by descents in DFT", "imaginary_mode_cm-1": "135i", "enthalpy_over_the_free_reactants_at_298_K_kJ_mol": {"ωB97M-V": 124.1, "PW6B95-D3(BJ)": 115.9, "PBE0-D3(BJ)": 120.0, "r²SCAN-D4": 111.3, "range": "12.8 kJ/mol, 11% of their mean size", "signs": "agree"}, "of_which_zero_point_kJ_mol": 3.8, "entropy_at_298_K_J_mol_K": -205.1, "parting": ["Ru–C 2.16 Å, order 0.46; summed over that group's 5 donor atoms, 1.54", "Al–C 1.98 Å, order 0.97"], "forming": ["Ru–C 2.77 Å, order 0.18", "Al–C 2.28 Å, order 0.33; summed over that group's 5 donor atoms, 0.42"], "charge_on_the_first_reactants_atoms_e": 0.28, "structure_Å": "Ru 0.00 0.00 0.00; C 0.43 -1.65 1.31; H 0.74 -2.59 0.85; H -0.34 -1.77 2.08; C 1.44 -0.65 1.41; C 2.88 -0.96 1.05; H 3.43 -1.25 1.96; H 3.39 -0.09 0.60; H 2.93 -1.80 0.35; C 1.10 0.72 1.67; H 1.92 1.44 1.61; C -0.23 1.27 1.68; C -1.38 0.43 1.61; H -2.32 0.95 1.37; H -1.52 -0.42 2.28; C -0.36 2.77 1.58; H -0.41 3.20 2.59; H -1.29 3.04 1.06; H 0.49 3.23 1.05; C -1.90 0.72 -4.94; H -1.27 1.54 -5.30; H -2.89 0.81 -5.42; H -1.45 -0.23 -5.26; C -2.04 0.78 -3.41; H -2.70 -0.04 -3.07; H -2.54 1.71 -3.11; C -0.73 0.68 -2.69; C -0.30 1.58 -1.64; H -0.83 2.50 -1.38; C 1.08 1.30 -1.34; H 1.77 1.94 -0.80; C 1.37 0.04 -1.93; H 2.34 -0.45 -1.94; C 0.28 -0.26 -2.88; H 0.41 -0.89 -3.76; Al -0.64 -2.25 -2.25; C 0.97 -3.34 -1.89; H 0.68 -4.32 -1.48; H 1.51 -3.54 -2.83; H 1.69 -2.89 -1.19; C -1.95 -1.78 -0.84; H -2.91 -1.80 -1.38; H -1.99 -0.82 -0.28; H -1.98 -2.57 -0.07; C -1.57 -2.81 -3.90; H -0.91 -2.87 -4.79; H -1.95 -3.84 -3.74; H -2.44 -2.20 -4.18"}, {"no_barrier": "On the potential the free products can fall together into an intermediate with both the old and the new bonds with no barrier. ωB97X-D3(BJ) single points at 19 places on that approach, from +11 to -193 kJ/mol over those molecules in their lowest spins, show none over 4 kJ/mol, though one between two of them wouldn't show, and that functional and basis tend to bind more than ωB97M-V does."}], "lowest_complexes_found": [{"what": "the reactants' complex", "enthalpy_over_the_free_reactants_at_298_K_kJ_mol": {"ωB97M-V": -54.2, "PW6B95-D3(BJ)": -59.3, "PBE0-D3(BJ)": -50.3, "r²SCAN-D4": -44.8, "range": "14.5 kJ/mol, 28% of their mean size", "signs": "agree"}, "entropy_at_298_K_J_mol_K": -200.0, "parting": ["Ru–C 2.18 Å, order 0.57; summed over that group's 5 donor atoms, 2.40", "Al–C 1.99 Å, order 1.06"], "forming": ["Ru–C 3.84 Å, order 0.00", "Al–C 2.95 Å, order 0.00"], "other_bonds_between_the_two": ["Ru–Al 2.89 Å, order 0.13"], "charge_on_the_first_reactants_atoms_e": 0.37}]}], "rates": {"°C": [100, 200, 300, 400], "log10_rate_constant_cm3_per_molecule_and_s": {"ωB97M-V": [-42.7, -35.3, -30.5, -27.1], "PW6B95-D3(BJ)": [-40.7, -33.7, -29.2, -26.1], "PBE0-D3(BJ)": [-40.8, -33.8, -29.3, -26.2], "r²SCAN-D4": [-39.6, -32.9, -28.5, -25.5], "range": [3.1, 2.4, 2.0, 1.6]}, "ωB97M-V_log10_chance_per_collision": [-33.2, -25.8, -21.1, -17.7], "ωB97M-V_limited_at_300_°C_by": "the products' parting, so this is only a ceiling, and the need to line up can make the real rate far lower", "ωB97M-V_tunnelling_factor_at_the_highest_saddle": [1.0, 1.0, 1.0, 1.0]}, "run_times": ["search over shapes, conformers and spins, with the learned potential OrbMol-v2, 2 runs (25 to 35 atoms): 121 to 311 s each on 16 vCPUs (AMD EPYC).", "ωB97X-D3(BJ) relaxations and vibrations, and single points in four functionals, in PySCF (35 atoms): 7,988 s on 16 vCPUs (AMD EPYC).", "search over shapes, conformers and spins, with the learned potential OrbMol-v2, 2 runs (13 to 23 atoms): 26 to 104 s each on 4 vCPUs (AMD EPYC).", "ωB97X-D3(BJ) relaxations and vibrations, and single points in four functionals, in PySCF (13 atoms): 320 s on 4 vCPUs (AMD EPYC).", "ωB97X-D3(BJ) relaxations and vibrations, and single points in four functionals, in PySCF, 2 runs (23 to 25 atoms): 1,921 to 3,356 s each on 8 vCPUs (AMD EPYC).", "search for a reaction's path, with the learned potential OrbMol-v2 (48 atoms): 1,967 s on 16 vCPUs (Intel Xeon).", "ωB97X-D3(BJ) saddle search and vibrations, and single points in four functionals, in PySCF (48 atoms): 21,543 s on 32 vCPUs (AMD EPYC).", "ωB97X-D3(BJ) single points along a path, in PySCF (48 atoms): 3,006 s on 32 vCPUs (AMD EPYC).", "ωB97X-D3(BJ) relaxation of a complex, its vibrations, and single points in four functionals, in PySCF, 2 runs (48 atoms): 12,582 to 13,402 s each on 32 vCPUs (AMD EPYC)."]}